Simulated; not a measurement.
{"reaction": "MoCl5 + Si(OH)(OSiH3)3 → Mo(OH)Cl4 + SiCl(OSiH3)3", "site": "Si(OH)(OSiH3)3 stands for a lone silanol. The surface is silica.", "what": "Exchange. It breaks Mo–Cl and Si–O, and makes Mo–O and Si–Cl.", "about": "In area-selective deposition, unwanted growth often starts at a few sites or flaws of the surface that should stay bare. This is one first reaction at such a site, of a precursor, a fragment of one, an inhibitor, a co-reactant or a by-product. The second reactant is a small molecule that stands for one site of a surface, and its other groups only cap the bonds that would go on into the solid. It's free in the gas, so it lacks the solid's stiffness, crowding and neighbouring sites, and a cap that bends round and binds can set a value or a trend. Each molecule is taken as a monomer, though some dimerise, as many of Al's do. The entropies and rates are those of two free molecules, so they don't give a chance of sticking to a surface. The reaction was listed by rule, so the same pair may react faster in another way, and its molecules may never have been made. A complex may be held by a cap, and needn't be the lowest. Formulas show which atoms were joined at the start, and no multiple bonds.", "method": {"program": "PySCF 2.15.1, in Gaussian basis sets with density fitting. Elements beyond Kr have scalar-relativistic core potentials, and lighter ones no relativity.", "search": "The learned potential OrbMol-v2 searched each molecule's shapes, conformers and spins. It sought the path from random guesses with the bonds half made, and by drawing the free molecules together, and followed each saddle down on both sides. Isomers of one complex are taken to interconvert freely.", "structures": "The lowest few forms of each molecule and the lowest path's saddles were relaxed in ωB97X-D3(BJ), in def2-TZVP with def2-SVP on C and H. So were that path's intermediates, and the reactants' complex and the deepest one where the potential binds them by over 34 kJ/mol, in one whole spin. That functional also gave the harmonic vibrations (by finite differences), the dipoles, the Mayer bond orders and the Hirshfeld charges, whose free atoms are spherical, spin-restricted Hartree–Fock ones.", "energies": "Single points on those structures in def2-TZVPD, with no counterpoise correction. ωB97M-V is the main method, and each molecule has the spin that is lowest in it. Open shells are unrestricted, and so is a singlet saddle, pair's complex or molecule with a partly filled d shell, where ωB97X-D3(BJ) finds that lower. Those states were tested for stability only in that functional, from which the others start. The d⁰ molecules of Cr, Ru and Os were tested too, unless a doubt says otherwise, but are taken as open shells only where all four functionals prefer that by 8 kJ/mol or more, since exact exchange favours it. Other singlet molecules are restricted and untested. r²SCAN has no exact exchange, and usually puts barriers too low. Spin–orbit coupling is left out, but for the levels of free O, OH and halogen atoms, which are from separate first-order PBE0 runs in our DFT code.", "CCSD(T)": "On restricted Hartree–Fock orbitals with a frozen core, in def2-TZVPP, plus MP2's change on going to def2-QZVPP. It isn't extrapolated to a complete basis. Transition metals' outer s and p shells, and the d shells of Ga to Br and In to I, are correlated in these valence bases with no counterpoise correction, which overbinds their saddles and complexes (by up to 26 kJ/mol, or 39%, in a few tests in MP2).", "thermal_terms": "Ideal gases at 1 bar, of rigid rotors with unscaled harmonic vibrations, each in one conformer. The entropy of modes under about 100 cm⁻¹ is damped by Grimme's formula. All the methods share these terms.", "rates": "Transition-state theory from the free reactants over each saddle, with Eckart's tunnelling. That is in series with their meeting, as hard spheres 5 Å across, and with the products' parting, by detailed balance with such a meeting (or for a single product, with its falling apart at kT/h). They're forward rates, in the limit of high pressure, with any complex in a steady state. An error of 10 kJ/mol changes one eightfold at 300 °C. The shared entropies' error can be tenfold too, and isn't in the spread."}, "known_errors": ["Against measurements on small molecules, ωB97M-V missed three of our five marks. Its reaction enthalpies are off by 7 kJ/mol on average (8%) in 27 cases with no transition metal, which passed, and by 20 (24%) in 14 with one, which missed. Its 16 rates of abstraction are off threefold on average, which passed. Its 12 other rates are off twentyfold, and their changes between like cases by 106%, which missed. The worst are its only two of transition metals: Ti(NMe2)4 with NH3 is ten million times too slow, for no known reason, and Fe(CO)4 with H2, which changes spin, 20,000 times too fast. Its 20 activation energies are off by 7 kJ/mol (42%), which missed. In that order CCSD(T), which lacks that Ti case, is off by 6%, 16%, elevenfold, eightfold and 21%. Four more cases have no calculated rate. Nearly all the rates are of silanes and germanes, and none is of Mo, W, Ru, Rh or Ir, nor of an exchange between centres, a silylation, an addition to an oxo or a transfer of O.", "In 47 random cases with a rate, most of them small, a separate search from other random starts gave one over ten times higher in 1 (2%), by 300,000 times, and over ten times lower in 2.", "DFT refines only the potential's lowest saddle for a stage, unless that fails. ", "No site's model was checked against a measurement on a surface. So a small difference between two sites may be chance."], "molecules": {"MoCl5": {"spin": "doublet", "reacting_bonds": ["Mo–Cl 2.28 Å, order 1.13"], "charges_e": ["Mo +0.65"], "dipole_D": 1.23, "symmetry_number": 2}, "Si(OH)(OSiH3)3": {"spin": "singlet", "reacting_bonds": ["Si–O 1.63 Å, order 1.34"], "charges_e": ["Si +0.61"], "dipole_D": 0.85, "symmetry_number": 1}, "Mo(OH)Cl4": {"spin": "doublet", "reacting_bonds": ["Mo–O 1.82 Å, order 1.14"], "charges_e": ["Mo +0.74"], "dipole_D": 1.67, "symmetry_number": 1}, "SiCl(OSiH3)3": {"spin": "singlet", "reacting_bonds": ["Si–Cl 2.06 Å, order 1.12"], "charges_e": ["Si +0.57"], "dipole_D": 0.12, "symmetry_number": 3}}, "reaction_enthalpy_at_298_K_kJ_mol": {"ωB97M-V": -0.4, "PW6B95-D3(BJ)": 9.4, "PBE0-D3(BJ)": 5.0, "r²SCAN-D4": 4.0, "CCSD(T)": 11.0, "range": "11.4 kJ/mol, of values near zero", "signs": "too near zero to tell"}, "of_which_zero_point_kJ_mol": -2.3, "reaction_entropy_at_298_K_J_mol_K": 0.9, "ωB97M-V_reaction_free_energy_at_1_bar_kJ_mol": {"100 °C": -0.5, "200 °C": -0.4, "300 °C": -0.2, "400 °C": 0.0}, "paths": [{"whole_spin": "doublet", "tries": 224, "path": "The lowest found. A lower one may exist.", "stages": [{"saddle_between": "the reactants' complex and the products' complex, by descents on the potential, whose saddle is like this one", "imaginary_mode_cm-1": "72i", "enthalpy_over_the_free_reactants_at_298_K_kJ_mol": {"ωB97M-V": 32.8, "PW6B95-D3(BJ)": 30.6, "PBE0-D3(BJ)": 34.2, "r²SCAN-D4": 37.6, "range": "7.0 kJ/mol, 21% of their mean size", "signs": "agree"}, "of_which_zero_point_kJ_mol": 6.8, "entropy_at_298_K_J_mol_K": -240.1, "parting": ["Mo–Cl 2.47 Å, order 0.66", "Si–O 1.85 Å, order 0.74"], "forming": ["Mo–O 2.04 Å, order 0.55", "Si–Cl 2.33 Å, order 0.58"], "charge_on_the_first_reactants_atoms_e": 0.09, "spin_on_them": 0.99, "structure_Å": "Mo 0.00 0.00 0.00; Cl 1.95 1.51 -0.05; Cl -1.35 1.81 -0.26; Cl 1.40 -1.82 -0.19; Cl -1.72 -1.33 -0.51; Cl 0.14 0.12 2.19; O 0.56 0.32 -1.94; H 0.74 -0.48 -2.45; Si 1.86 1.57 -2.38; O 2.30 0.48 -3.54; Si 3.68 0.47 -4.46; H 4.87 0.20 -3.63; H 3.83 1.76 -5.19; H 3.50 -0.63 -5.44; O 3.31 2.35 -2.30; Si 3.91 3.76 -1.69; H 4.88 4.30 -2.67; H 4.60 3.48 -0.40; H 2.81 4.73 -1.46; O 0.82 2.73 -2.78; Si -0.66 2.98 -3.45; H -0.45 3.48 -4.84; H -1.44 1.72 -3.51; H -1.38 4.00 -2.66"}], "lowest_complexes_found": [{"what": "the reactants' complex", "enthalpy_over_the_free_reactants_at_298_K_kJ_mol": {"ωB97M-V": -72.0, "PW6B95-D3(BJ)": -78.8, "PBE0-D3(BJ)": -70.4, "r²SCAN-D4": -67.3, "range": "11.5 kJ/mol, 16% of their mean size", "signs": "agree"}, "entropy_at_298_K_J_mol_K": -203.3, "parting": ["Mo–Cl 2.33 Å, order 1.00", "Si–O 1.68 Å, order 0.96"], "forming": ["Mo–O 2.22 Å, order 0.29", "Si–Cl 3.42 Å, order 0.04"], "charge_on_the_first_reactants_atoms_e": -0.05, "spin_on_them": 0.98}]}], "rates": {"°C": [100, 200, 300, 400], "log10_rate_constant_cm3_per_molecule_and_s": {"ωB97M-V": [-23.5, -22.3, -21.5, -20.9], "PW6B95-D3(BJ)": [-23.2, -22.1, -21.3, -20.7], "PBE0-D3(BJ)": [-23.7, -22.5, -21.6, -21.0], "r²SCAN-D4": [-24.2, -22.9, -21.9, -21.3], "range": [1.0, 0.8, 0.6, 0.6]}, "ωB97M-V_log10_chance_per_collision": [-13.8, -12.7, -11.9, -11.4], "ωB97M-V_limited_at_300_°C_by": "a saddle", "ωB97M-V_tunnelling_factor_at_the_highest_saddle": [1.0, 1.0, 1.0, 1.0]}, "run_times": ["search over shapes, conformers and spins, with the learned potential OrbMol-v2, 4 runs (6 to 18 atoms): 19 to 70 s each on 4 vCPUs (AMD EPYC, Intel Xeon).", "ωB97X-D3(BJ) relaxations and vibrations, and single points in four functionals, in PySCF, 4 runs (6 to 18 atoms): 841 to 2,235 s each on 16 vCPUs (AMD EPYC).", "search for a reaction's path, with the learned potential OrbMol-v2, 2 runs (24 atoms): 663 to 1,185 s each on 16 vCPUs (AMD EPYC, Intel Xeon).", "ωB97X-D3(BJ) saddle search and vibrations, and single points in four functionals, in PySCF (24 atoms): 9,927 s on 32 vCPUs (AMD EPYC).", "ωB97X-D3(BJ) relaxation of a complex, its vibrations, and single points in four functionals, in PySCF (24 atoms): 14,589 s on 32 vCPUs (Intel Xeon).", "CCSD(T) in a triple-zeta basis, and MP2 in that and a quadruple-zeta one, in PySCF, 2 runs (6 to 7 atoms): 2,445 to 4,269 s each on 16 vCPUs (AMD EPYC).", "CCSD(T) in a triple-zeta basis, and MP2 in that and a quadruple-zeta one, in PySCF, 2 runs (17 to 18 atoms): 2,468 to 2,773 s each on 32 vCPUs (AMD EPYC, Intel Xeon)."]}